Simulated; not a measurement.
{"series": "Ordered monolayers: R = benzyl; bare Co(0001); 3.81 molecules per nm²", "what_changes": "the head", "about": "These values are gathered from the members' own records, and the series may have further members that aren't given here. A pair of members is compared in the methods that have both. The methods disagree on it if two put it in opposite orders, each by more than any stated margin, and it's otherwise too close to tell if one is within that margin. Signs are counted likewise. A percentage is null where the mean size is within the margin. Agreement between methods doesn't show that they're right.", "quantities": [{"quantity": "the energy of the equation, per molecule, in eV", "methods_and_checks": ["Plane-wave PAW DFT in VASP 6.6.1, at 0 K with no vibrations. rev-vdW-DF2 relaxed the structures, and r²SCAN+rVV10, optB88-vdW and BEEF-vdW are single points on those. These calculations missed our marks against measured monolayers, as their changes of work function are off by 69 to 87%, mostly too negative, and their energies are unchecked. A second, harder search of 55 random layers found a packing over 0.1 eV lower for 3 of them, by up to 0.3 eV (16%). It moved their changes of work function, which depend strongly on the packing, by about 0.14 eV (12%) on average, and by up to 1.6 eV."], "members": [{"member": "R–COOH → RCOO* + ½ H₂", "note": "A ring has leant over, and binds the metal through its own carbons, so its values are unlike an upright layer's, which in BEEF-vdW is often the lower.", "rev-vdW-DF2": -1.68, "r²SCAN+rVV10": -1.77, "optB88-vdW": -1.72, "BEEF-vdW": -0.52}, {"member": "R–PO(OH)₂ → RPO₃H* + ½ H₂", "rev-vdW-DF2": -2.13, "r²SCAN+rVV10": -2.28, "optB88-vdW": -2.39, "BEEF-vdW": -1.47}], "agreement": {"margin": 0.1, "all methods": {"on_each_member's_sign": {"agree": 2, "disagree": 0}, "on_each_pair's_order": {"agree": 1, "disagree": 0}}, "r²SCAN+rVV10 against rev-vdW-DF2": {"on_each_member's_sign": {"agree": 2, "disagree": 0}, "on_each_pair's_order": {"agree": 1, "disagree": 0}, "mean_difference": -0.12, "mean_absolute_difference_as_percent_of_the_mean_size": 6.3, "mean_absolute_difference_in_changes_between_members_as_percent_of_their_mean_size": 13.3}, "optB88-vdW against rev-vdW-DF2": {"on_each_member's_sign": {"agree": 2, "disagree": 0}, "on_each_pair's_order": {"agree": 1, "disagree": 0}, "mean_difference": -0.15, "mean_absolute_difference_as_percent_of_the_mean_size": 7.9, "mean_absolute_difference_in_changes_between_members_as_percent_of_their_mean_size": 48.9}, "BEEF-vdW against rev-vdW-DF2": {"on_each_member's_sign": {"agree": 2, "disagree": 0}, "on_each_pair's_order": {"agree": 1, "disagree": 0}, "mean_difference": 0.91, "mean_absolute_difference_as_percent_of_the_mean_size": 47.8, "mean_absolute_difference_in_changes_between_members_as_percent_of_their_mean_size": 111.1}}}, {"quantity": "the change of work function, in eV", "methods_and_checks": ["Plane-wave PAW DFT in VASP 6.6.1, at 0 K with no vibrations. rev-vdW-DF2 relaxed the structures, and r²SCAN+rVV10, optB88-vdW and BEEF-vdW are single points on those. These calculations missed our marks against measured monolayers, as their changes of work function are off by 69 to 87%, mostly too negative, and their energies are unchecked. A second, harder search of 55 random layers found a packing over 0.1 eV lower for 3 of them, by up to 0.3 eV (16%). It moved their changes of work function, which depend strongly on the packing, by about 0.14 eV (12%) on average, and by up to 1.6 eV."], "members": [{"member": "R–COOH → RCOO* + ½ H₂", "note": "A ring has leant over, and binds the metal through its own carbons, so its values are unlike an upright layer's, which in BEEF-vdW is often the lower.", "rev-vdW-DF2": -1.09, "r²SCAN+rVV10": -1.21, "optB88-vdW": -1.03, "BEEF-vdW": -0.91}, {"member": "R–PO(OH)₂ → RPO₃H* + ½ H₂", "rev-vdW-DF2": -1.84, "r²SCAN+rVV10": -1.89, "optB88-vdW": -1.78, "BEEF-vdW": -1.65}], "agreement": {"margin": 0.3, "all methods": {"on_each_member's_sign": {"agree": 2, "disagree": 0}, "on_each_pair's_order": {"agree": 1, "disagree": 0}}, "r²SCAN+rVV10 against rev-vdW-DF2": {"on_each_member's_sign": {"agree": 2, "disagree": 0}, "on_each_pair's_order": {"agree": 1, "disagree": 0}, "mean_difference": -0.085, "mean_absolute_difference_as_percent_of_the_mean_size": 5.8, "mean_absolute_difference_in_changes_between_members_as_percent_of_their_mean_size": 9.3}, "optB88-vdW against rev-vdW-DF2": {"on_each_member's_sign": {"agree": 2, "disagree": 0}, "on_each_pair's_order": {"agree": 1, "disagree": 0}, "mean_difference": 0.06, "mean_absolute_difference_as_percent_of_the_mean_size": 4.1, "mean_absolute_difference_in_changes_between_members_as_percent_of_their_mean_size": 0.0}, "BEEF-vdW against rev-vdW-DF2": {"on_each_member's_sign": {"agree": 2, "disagree": 0}, "on_each_pair's_order": {"agree": 1, "disagree": 0}, "mean_difference": 0.185, "mean_absolute_difference_as_percent_of_the_mean_size": 12.6, "mean_absolute_difference_in_changes_between_members_as_percent_of_their_mean_size": 1.3}}}]}